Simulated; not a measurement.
{"series": "Local modes of C_S–v_W in bulk 2H-WS₂, by charge", "what_changes": "the charge", "about": "These values are gathered from the members' own records, and the series may have further members that aren't given here. A pair of members is compared in the methods that have both. The methods disagree on it if two put it in opposite orders, each by more than any stated margin, and it's otherwise too close to tell if one is within that margin. Signs are counted likewise. A percentage is null where the mean size is within the margin. Agreement between methods doesn't show that they're right.", "quantities": [{"quantity": "the harmonic wavenumber of the highest local vibrational mode of the defect's light atoms and their neighbours, in cm⁻¹", "methods_and_checks": ["Plane-wave PAW DFT in VASP, by finite displacements, in cells of 64 to 224 sites. Each method relaxes the defect itself, on one fixed lattice. A mode counts as local only outside the host's phonon bands, so a defect with none may still vibrate faster than one whose mode lies in a gap between them. Another method's value is for the mode that is highest in r²SCAN, though it may not be that method's own highest. It's r²SCAN's value times their ratio, which may be from a smaller cell or fewer k-points. A small v is a vacancy. For modes of heavier atoms, r²SCAN passed a check against 45 measured lines in semiconductors, with none in an oxide. It found no mode for one. Its harmonic values of the rest were 2.0% off on average and 9% at worst, and its changes between defects in one host were 8% off, with the right sign in 269 of the 270 that were over 3%. HSE06 was about 2% off, and PBEsol and RPBE 3 to 4% too low."], "members": [{"member": "-2", "note": "In r²SCAN it lies 74% above the host's phonon bands. The light atom with the largest share is C (89%), which is nearest to S at 1.79 Å and S at 1.80 Å.", "r²SCAN": 783.0, "HSE06": 817.0, "PBEsol": 765.0, "RPBE": 761.0}, {"member": "0", "note": "In r²SCAN it lies 82% above the host's phonon bands. The light atom with the largest share is C (86%), which is nearest to S at 1.79 Å and S at 1.80 Å.", "r²SCAN": 819.0, "HSE06": 875.0, "PBEsol": 818.0, "RPBE": 808.0}], "agreement": {"margin": 10.0, "all methods": {"on_each_member's_sign": {"agree": 2, "disagree": 0}, "on_each_pair's_order": {"agree": 1, "disagree": 0}}, "HSE06 against r²SCAN": {"on_each_member's_sign": {"agree": 2, "disagree": 0}, "on_each_pair's_order": {"agree": 1, "disagree": 0}, "mean_difference": 45.0, "mean_absolute_difference_as_percent_of_the_mean_size": 5.6, "mean_absolute_difference_in_changes_between_members_as_percent_of_their_mean_size": 61.1}, "PBEsol against r²SCAN": {"on_each_member's_sign": {"agree": 2, "disagree": 0}, "on_each_pair's_order": {"agree": 1, "disagree": 0}, "mean_difference": -9.5, "mean_absolute_difference_as_percent_of_the_mean_size": 1.2, "mean_absolute_difference_in_changes_between_members_as_percent_of_their_mean_size": 47.2}, "RPBE against r²SCAN": {"on_each_member's_sign": {"agree": 2, "disagree": 0}, "on_each_pair's_order": {"agree": 1, "disagree": 0}, "mean_difference": -16.5, "mean_absolute_difference_as_percent_of_the_mean_size": 2.1, "mean_absolute_difference_in_changes_between_members_as_percent_of_their_mean_size": 30.6}}}]}